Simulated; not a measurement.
{"material": "amorphous Si₄₇La₄₄Mg₉ oxynitride with 18% N", "family": "silicate, aluminate and oxynitride glasses", "design": {"Al": 0, "Mg": 9, "Sr": 0, "La": 44, "Y": 0, "Sc": 0, "Ta": 0, "Ti": 0, "nitrogen": 18}, "nominal_atomic_percent": {"Si": 18.43, "La": 17.25, "Mg": 3.53, "O": 49.85, "N": 10.94}, "method": "One small cell of this glass, which a learned potential quenched from the melt. r²SCAN in the DFT code relaxed the atoms without spin, in a cell whose volume the potential had set, and HSE06 was run on the result. A gap lies between a cell's highest filled and lowest empty levels at Γ, so tail and defect states count. The formation energy is from the elements' crystals and O₂ and N₂ molecules, with no correction. The quench is many orders of magnitude faster than any real melt's, and the glass has no hydrogen or pores, so a deposited film may be denser or lighter. This composition may crystallise, unmix or lose nitrogen when it is really melted.", "check_against_measurements": "None of these values has been checked against measurements.", "atoms_in_the_cell": {"La": 13, "Mg": 3, "N": 9, "O": 39, "Si": 15}, "shows_crystalline_order": false, "formation_energy_ev_per_atom": -2.903, "r2scan_gap_ev": 3.71, "hse06_gap_ev": 4.682, "relaxation": {"converged": true, "steps": 7, "energy_change_ev": -0.116, "largest_force_left_ev_per_angstrom": 0.055}, "structure_from_the_learned_potential": {"cubic_cell_side_angstrom": 10.396, "positions_angstrom": {"La": [[8.939, 0.907, 10.174], [0.045, 7.303, 0.361], [6.464, 4.282, 2.12], [3.292, 5.607, 7.743], [8.601, 6.864, 3.946], [7.981, 5.331, 8.917], [3.482, 1.953, 2.658], [5.237, 9.127, 8.523], [1.443, 1.925, 6.355], [1.887, 5.244, 3.579], [6.118, 1.428, 5.189], [5.258, 2.684, 8.981], [1.297, 9.003, 3.38]], "Mg": [[1.761, 9.716, 9.806], [3.893, 8.363, 1.562], [8.649, 9.631, 6.17]], "N": [[7.126, 9.645, 1.702], [10.238, 5.22, 5.542], [3.192, 2.752, 0.182], [1.927, 9.919, 5.929], [3.775, 5.619, 5.234], [2.766, 3.112, 4.768], [1.697, 5.16, 0.647], [3.854, 8.319, 6.045], [9.025, 1.294, 2.236]], "O": [[1.995, 8.653, 1.119], [0.447, 3.442, 2.287], [4.315, 10.294, 1.431], [9.41, 9.007, 2.885], [8.292, 4.489, 3.744], [4.643, 3.658, 6.829], [4.164, 5.1, 9.769], [3.951, 4.491, 2.048], [1.502, 7.082, 6.546], [5.387, 3.446, 4.268], [10.105, 2.657, 4.53], [6.954, 6.821, 2.194], [9.42, 4.963, 0.48], [4.183, 0.204, 4.286], [7.009, 8.753, 6.919], [2.042, 3.491, 8.163], [4.452, 0.455, 6.845], [5.966, 7.222, 4.997], [8.201, 3.222, 6.067], [1.219, 1.018, 3.135], [10.022, 6.401, 8.196], [5.425, 8.071, 0.337], [1.913, 1.01, 8.851], [8.001, 7.534, 10.302], [5.551, 6.783, 7.762], [6.634, 3.92, 10.255], [0.481, 2.74, 10.25], [7.829, 10.368, 4.416], [0.382, 6.822, 2.89], [3.614, 7.593, 3.407], [8.688, 2.9, 8.649], [10.218, 9.571, 9.97], [7.771, 6.134, 6.525], [9.668, 7.965, 5.849], [6.155, 0.623, 10.009], [9.441, 0.938, 6.949], [6.902, 1.446, 7.399], [2.644, 8.537, 8.427], [5.954, 1.758, 2.109]], "Si": [[3.248, 4.459, 0.55], [4.307, 7.156, 4.831], [2.281, 8.497, 6.83], [6.913, 7.979, 1.036], [8.376, 2.129, 7.287], [4.165, 3.954, 5.265], [1.941, 2.497, 9.465], [9.201, 3.998, 5.002], [0.371, 4.133, 0.767], [10.333, 2.019, 3.002], [3.653, 10.021, 5.687], [5.86, 0.373, 1.23], [8.338, 10.236, 2.842], [10.253, 6.589, 6.596], [6.58, 7.199, 6.56]]}}, "structure_relaxed_by_dft": {"cubic_cell_side_angstrom": 10.396, "positions_angstrom": {"La": [[8.927, 0.929, 10.157], [0.03, 7.339, 0.454], [6.476, 4.242, 2.104], [3.276, 5.598, 7.75], [8.588, 6.888, 3.944], [8.016, 5.345, 8.923], [3.473, 1.962, 2.668], [5.265, 9.11, 8.515], [1.405, 1.951, 6.356], [1.904, 5.248, 3.597], [6.156, 1.41, 5.168], [5.221, 2.671, 8.968], [1.307, 9.007, 3.41]], "Mg": [[1.738, 9.724, 9.792], [3.892, 8.373, 1.57], [8.672, 9.635, 6.204]], "N": [[7.093, 9.625, 1.718], [10.207, 5.242, 5.519], [3.166, 2.734, 0.197], [1.947, 9.937, 5.972], [3.82, 5.627, 5.215], [2.757, 3.143, 4.807], [1.688, 5.172, 0.676], [3.881, 8.322, 6.064], [9.009, 1.285, 2.244]], "O": [[1.983, 8.673, 1.127], [0.455, 3.416, 2.277], [4.293, 10.29, 1.419], [9.425, 8.978, 2.764], [8.277, 4.504, 3.733], [4.68, 3.682, 6.836], [4.137, 5.058, 9.755], [3.953, 4.461, 2.042], [1.515, 7.08, 6.479], [5.37, 3.391, 4.259], [10.08, 2.669, 4.526], [6.955, 6.777, 2.167], [9.404, 4.961, 0.525], [4.188, 0.212, 4.308], [7.017, 8.759, 6.928], [2.048, 3.48, 8.161], [4.479, 0.461, 6.875], [6.011, 7.24, 4.987], [8.159, 3.212, 6.02], [1.197, 1.015, 3.178], [10.063, 6.419, 8.184], [5.405, 8.034, 0.343], [1.904, 1.002, 8.839], [7.986, 7.557, 10.289], [5.57, 6.787, 7.761], [6.621, 3.886, 10.246], [0.46, 2.751, 10.228], [7.877, 10.293, 4.408], [0.391, 6.858, 2.933], [3.633, 7.611, 3.415], [8.74, 2.97, 8.582], [10.199, 9.602, 9.974], [7.813, 6.168, 6.54], [9.684, 7.992, 5.834], [6.145, 0.593, 10.02], [9.426, 0.957, 6.943], [6.909, 1.465, 7.415], [2.62, 8.498, 8.434], [5.927, 1.742, 2.113]], "Si": [[3.229, 4.438, 0.558], [4.348, 7.174, 4.831], [2.292, 8.483, 6.827], [6.891, 7.952, 1.032], [8.369, 2.154, 7.267], [4.183, 3.957, 5.274], [1.931, 2.481, 9.464], [9.178, 4.011, 4.988], [0.366, 4.132, 0.768], [10.315, 2.017, 3.006], [3.671, 10.036, 5.718], [5.838, 0.359, 1.238], [8.344, 10.203, 2.819], [10.253, 6.609, 6.582], [6.6, 7.202, 6.562]]}}, "run_times": ["a learned potential's quench at 7 K/ps in LAMMPS, 4 melts to a run, 4 runs (398 to 403 atoms): 2,662 to 3,819 s each on 4 vCPUs (AMD EPYC, Intel Xeon).", "a learned potential's quench of 6 small cells in LAMMPS (79 atoms): 216 s on 4 vCPUs (AMD EPYC).", "r²SCAN relaxation, 6 runs (79 to 82 atoms): 40 to 113 s each on 16 vCPUs (Intel Xeon).", "r²SCAN single point, 6 runs (79 to 82 atoms): 11 to 19 s each on 16 vCPUs (Intel Xeon).", "HSE06 single point, 6 runs (79 to 82 atoms): 12 to 52 s each on 16 vCPUs (AMD EPYC, Intel Xeon)."]}